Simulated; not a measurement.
{"material": "amorphous Ge₂₈As₂₁S₅₁", "family": "chalcogenide glasses", "design": {"Ge": 28, "As": 21, "Sb": 0, "Si": 0, "Ga": 0, "chalcogens": {"S": 100}}, "nominal_atomic_percent": {"Ge": 28, "As": 21, "S": 51.0}, "method": "One small cell of this glass, which a learned potential quenched from the melt. r²SCAN-D3 in the DFT code relaxed the atoms without spin, in a cell whose volume the potential had set, and HSE06 was run on the result. A gap lies between a cell's highest filled and lowest empty levels at Γ. The gap without tail states leaves about four orbitals per hundred atoms out of each band. The formation energy is from the elements' crystals, with no correction. The quench is many orders of magnitude faster than any real melt's, and the glass has no hydrogen or pores, so a deposited film may be denser or lighter. This composition may crystallise or unmix when it is really melted. In tests r²SCAN-D3 lowered the potential's resting cells by 20 to 75 meV/atom, so the potential's structures are approximate.", "check_against_measurements": "None of these values has been checked against measurements.", "atoms_in_the_cell": {"As": 16, "Ge": 22, "S": 40}, "shows_crystalline_order": false, "formation_energy_ev_per_atom": -0.165, "r2scan_gap_ev": 0.757, "r2scan_gap_without_tail_states_ev": 1.928, "hse06_gap_ev": 1.179, "hse06_gap_without_tail_states_ev": 2.434, "relaxation": {"converged": true, "steps": 19, "energy_change_ev": -2.306, "largest_force_left_ev_per_angstrom": 0.048}, "structure_from_the_learned_potential": {"cubic_cell_side_angstrom": 12.792, "positions_angstrom": {"As": [[4.589, 12.765, 12.735], [1.757, 9.265, 8.497], [11.415, 8.392, 10.679], [6.652, 1.469, 0.191], [0.91, 9.994, 4.573], [3.455, 6.781, 1.816], [12.476, 10.154, 7.493], [1.678, 6.102, 9.719], [0.267, 1.044, 5.123], [1.086, 8.325, 10.742], [11.94, 11.702, 4.235], [11.94, 7.851, 6.861], [9.398, 5.926, 8.107], [0.019, 11.967, 1.886], [1.477, 9.922, 2.063], [9.69, 3.43, 11.55]], "Ge": [[6.834, 11.18, 2.489], [11.489, 1.562, 12.008], [10.007, 3.346, 7.824], [6.034, 6.686, 7.332], [5.239, 8.992, 4.795], [3.722, 3.233, 1.362], [11.251, 9.087, 0.251], [3.371, 2.764, 3.848], [3.146, 2.952, 10.625], [9.219, 11.858, 9.055], [5.379, 8.002, 0.542], [10.559, 2.869, 2.133], [9.484, 3.761, 5.319], [5.802, 9.291, 10.127], [12.614, 4.505, 9.575], [7.814, 1.388, 3.933], [5.227, 0.247, 10.405], [7.728, 8.926, 0.082], [7.592, 11.291, 5.808], [3.798, 5.803, 4.901], [0.013, 0.693, 8.794], [11.362, 10.603, 9.635]], "S": [[5.089, 5.797, 3.051], [2.015, 4.524, 4.504], [4.754, 8.006, 8.601], [11.263, 3.956, 3.926], [5.975, 0.408, 3.081], [1.328, 7.115, 7.621], [1.381, 0.42, 7.02], [0.17, 8.217, 1.41], [12.371, 8.146, 4.682], [12.18, 4.013, 7.453], [9.243, 5.973, 5.875], [0.56, 2.448, 10.356], [5.797, 11.303, 9.149], [8.461, 10.549, 3.868], [7.914, 8.709, 10.615], [7.573, 11.19, 0.377], [4.345, 9.363, 11.83], [9.234, 4.143, 0.854], [10.739, 0.698, 7.934], [11.027, 11.27, 0.676], [2.903, 1.549, 12.748], [5.153, 9.618, 2.55], [7.949, 0.691, 6.049], [2.015, 0.884, 3.724], [3.589, 1.164, 9.249], [9.59, 0.89, 2.656], [7.312, 5.495, 8.747], [6.93, 7.766, 5.564], [7.55, 3.565, 4.11], [4.806, 4.94, 6.665], [12.465, 2.566, 1.028], [8.842, 10.296, 7.356], [2.72, 5.092, 0.516], [3.306, 7.972, 5.241], [9.502, 8.004, 1.116], [0.252, 11.928, 10.387], [11.062, 5.163, 11.066], [5.359, 10.925, 5.878], [7.001, 1.569, 10.714], [5.802, 3.521, 0.512]]}}, "structure_relaxed_by_dft": {"cubic_cell_side_angstrom": 12.792, "positions_angstrom": {"As": [[4.523, 0.168, 0.121], [1.572, 9.919, 9.143], [11.19, 8.397, 10.797], [6.545, 1.776, 0.32], [1.022, 9.987, 4.626], [3.361, 6.736, 1.887], [12.473, 10.052, 7.609], [1.765, 6.32, 9.721], [0.372, 1.001, 5.113], [0.852, 8.325, 10.973], [12.02, 11.658, 4.291], [12.331, 7.66, 7.075], [9.612, 6.266, 7.698], [0.114, 11.79, 1.929], [1.304, 9.579, 2.13], [9.648, 3.464, 11.1]], "Ge": [[6.843, 11.202, 2.606], [11.18, 1.398, 11.488], [10.084, 3.693, 7.828], [6.079, 6.739, 7.329], [5.197, 8.944, 4.92], [3.695, 3.369, 1.343], [11.048, 9.009, 0.399], [3.586, 2.695, 4.038], [3.509, 3.215, 10.882], [9.262, 12.112, 8.958], [5.171, 8.204, 0.757], [10.37, 2.733, 1.89], [9.68, 3.997, 5.241], [5.699, 9.348, 10.153], [12.781, 4.507, 9.506], [7.835, 1.358, 4.046], [5.386, 0.257, 10.62], [7.524, 8.861, 0.168], [7.618, 11.207, 5.926], [3.785, 5.761, 4.897], [0.107, 0.634, 8.611], [11.177, 10.563, 9.638]], "S": [[5.057, 5.685, 3.004], [2.068, 4.457, 4.453], [4.744, 8.098, 8.55], [11.235, 3.89, 3.568], [5.964, 0.367, 3.208], [1.704, 7.076, 7.635], [1.646, 0.499, 7.042], [12.548, 7.994, 1.692], [12.577, 8.078, 4.88], [12.388, 4.081, 7.39], [9.536, 6.223, 5.435], [0.347, 2.232, 10.281], [5.583, 11.352, 9.189], [8.429, 10.483, 3.954], [7.749, 8.671, 10.753], [7.448, 11.119, 0.478], [4.167, 9.239, 11.81], [9.014, 3.849, 0.482], [10.935, 0.539, 7.671], [11.102, 11.215, 0.706], [2.827, 1.649, 12.641], [5.044, 9.75, 2.68], [7.89, 0.619, 6.163], [2.177, 0.874, 3.767], [4.279, 1.693, 9.371], [9.505, 0.783, 2.702], [7.535, 5.615, 8.477], [6.914, 7.655, 5.424], [7.647, 3.534, 4.196], [4.728, 5.042, 6.74], [12.105, 2.035, 0.73], [8.838, 10.238, 7.46], [2.512, 5.197, 0.535], [3.225, 7.953, 5.038], [9.191, 7.96, 1.258], [0.427, 11.703, 10.248], [11.191, 5.128, 10.914], [5.34, 10.898, 5.916], [7.407, 1.127, 11.125], [5.411, 3.681, 12.525]]}}, "run_times": ["a learned potential's quench at 0.5 K/ps in LAMMPS, 4 melts to a run, 4 runs (400 atoms): 6,341 to 6,609 s each on 4 vCPUs (AMD EPYC).", "a learned potential's quench of 6 small cells in LAMMPS (78 atoms): 265 s on 4 vCPUs (AMD EPYC).", "r²SCAN-D3 relaxation, 6 runs (78 to 83 atoms): 55 to 369 s each on 16 vCPUs (AMD EPYC, Intel Xeon).", "r²SCAN-D3 single point, 6 runs (78 to 83 atoms): 7 to 55 s each on 16 vCPUs (AMD EPYC, Intel Xeon).", "HSE06 single point, 6 runs (78 to 83 atoms): 19 to 87 s each on 16 vCPUs (AMD EPYC, Intel Xeon)."]}